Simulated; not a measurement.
{"property": "nucleation of a metal on a surface: a small cluster, flat against heaped", "metal": "Sb", "atoms": 5, "substrate": "monolayer MoSe₂", "series": ["Sb clusters on monolayer MoSe₂, by the number of atoms", "Clusters of 5 atoms on monolayer MoSe₂, by the metal", "Clusters of 5 Sb atoms, by the substrate"], "slab": "It's one free-standing layer. Its cell has 48 atoms.", "method": "Plane-wave PAW DFT, with a dipole correction, a 2×2 k-mesh and 0.03 eV of Gaussian smearing, from which the energies are extrapolated to none. r²SCAN+rVV10 (cutoff 450 eV) chose the structures. PBEsol (420 eV) and rev-vdW-DF2 (420 eV) relaxed those again wherever they give a value, with no wider search. Each of these has its own lattice constant. In the DFT code each final energy had a search for lower electronic states with collinear spins, which doesn't try every magnetic order. There is no spin–orbit, zero-point or thermal term, and no vibrations were calculated. The free atom is in each method's lowest state, which needn't be the real atom's.", "search": "The learned potentials PET-MAD-S v1.6.0 and PET-OMat-S v1.0.0 (with D3) and a third one relaxed 470 random, grown and altered starts, and any that split or came within 4.3 Å of its periodic image was dropped. r²SCAN+rVV10 at 450 eV on a 1×1 k-mesh shifted off Γ began to relax 14 of their low structures, and went on with 6, of which 4 had the full settings. A potential also chose some of the relaxations' steps, but every structure here ends on DFT's own forces (at most 0.06 eV/Å, or 0.08 in the other relaxed methods). In PBEsol the lone adatom is a lower one, at another site or spin than the one that is printed, from a separate search for its diffusion in the same cell. The clusters had no such search, so that is left out of the agreement on the binding's sign.", "definitions": "A cluster is heaped if an atom sits on top of others, or stands over 1.2 Å above one and clearly further from the slab, so an upright one counts. Any other is called flat, and can be tilted, puckered or even three-dimensional. Either may be a saddle. One under which a bond of the slab has parted counts apart, as reacted. Reactions, alloying and defects weren't searched for. But for their difference, the energies are of the lower of flat and heaped, and a positive binding is a gain.", "known_errors": "This method missed our own marks against measurements. In r²SCAN+rVV10, dimers' binding on metals had a median error of 47% (0.09 eV; always guessing the measured median gives 34%), too strong in 6 of 14, with the right sign in 10 of 11 changes over 0.1 eV. Lone atoms' binding, nearly all on metals, had a median error of 26% (0.53 eV; always guessing the measured median gives 15%), too strong in 21 of 26, with the right sign in 48 of 62 changes over 0.1 eV. Whether the flat cluster of six is the lower gave the observed wetting in 50 of 59 pairs, and wrongly said 'wets' in 9 and 'does not wet' in 0, while guessing that metals alone are wetted gets 50. No nitride, silica or passivated face was among these. A search of twice the effort from another seed, on 25 random pairs of this sort, ended over 0.1 eV lower for 8 of 129 structures and as much higher for 1 (by at most 1.2 eV, or 11% of that one's binding against free atoms). It found 6 forms that the first hadn't, and missed 3. With a denser mesh (and a metal one layer thicker) or a wider sheet, the binding per atom of 12 clusters of four against free atoms moved by at most 0.09 eV (2%). Heaped less flat moved by at most 0.11 eV (10% of its mean size), but for one case whose new search missed the lowest heap, by 2.0 eV.", "energies_eV": {"heaped less flat, for the whole cluster (positive if flat is lower)": {"r²SCAN+rVV10": -0.93, "PBEsol": -1.03, "rev-vdW-DF2": -0.82}, "binding per atom, against lone adatoms": {"r²SCAN+rVV10": 2.01, "PBEsol": 2.23, "rev-vdW-DF2": 2.11}, "binding of the last atom, against a lone adatom": {"r²SCAN+rVV10": 1.46, "PBEsol": 1.67, "rev-vdW-DF2": 1.57}, "binding per atom, against free atoms": {"r²SCAN+rVV10": 2.28, "PBEsol": 2.56, "rev-vdW-DF2": 2.43}, "binding against two clusters, of 3 and 2 atoms": {"r²SCAN+rVV10": 2.35, "PBEsol": 2.47, "rev-vdW-DF2": 2.11}}, "agreement_on_the_sign": {"heaped less flat, for the whole cluster (positive if flat is lower)": "all 3 methods agree", "binding per atom, against lone adatoms": "all 2 methods agree"}, "structures_in_r²SCAN+rVV10": {"surface_cell_ang": [[13.22, 0.0], [6.61, 11.44]], "flat": {"shape": "planar", "raised_atoms": 0, "distances_between_neighbours_ang": [2.67, 2.69, 2.72, 2.74, 2.78], "each_atom's_nearest_in_the_slab_ang": ["Se 3.89", "Se 3.57", "Se 3.62", "Se 3.57", "Se 3.63"], "heights_over_the_clean_slab's_highest_atom_but_H_ang": [3.6, 3.45, 3.44, 3.42, 3.26], "largest_move_of_a_slab_atom_but_H_ang": 0.02, "bader_charge_e": 0.12, "atoms'_Hirshfeld_moments_muB": [0.5, 0.2, 0.4, -0.1, -0.1], "moment_of_the_cell_muB": 1.0, "highest_filled_and_lowest_empty_level_on_the_mesh_from_the_vacuum_eV": [-5.49, -4.99], "binding_within_the_cluster_lifted_off_and_frozen_eV": 9.49, "binding_of_that_frozen_cluster_to_the_slab_eV": 0.96, "distance_to_its_periodic_image_ang": 8.8, "atoms_from_its_middle_ang": ["Sb -2.06 -0.89 0.16", "Sb 1.14 2.01 0.02", "Sb 2.22 -0.56 0.01", "Sb -1.52 1.79 -0.01", "Sb 0.22 -2.34 -0.18"], "nearest_slab_atoms_ang": ["Se 1.61 2.71 -3.45", "Se -1.69 2.72 -3.45", "Se 3.27 -0.16 -3.43", "Se 1.63 -3.03 -3.45", "Se -1.69 -3.02 -3.44", "Se -3.34 -0.16 -3.43", "Se -0.04 -0.15 -3.43"]}, "heaped": {"shape": "three-dimensional", "raised_atoms": 1, "distances_between_neighbours_ang": [2.82, 2.84, 2.84, 2.86, 2.86, 2.88, 2.88], "each_atom's_nearest_in_the_slab_ang": ["Se 3.86", "Se 3.97", "Se 5.80", "Se 3.97", "Se 3.43"], "heights_over_the_clean_slab's_highest_atom_but_H_ang": [3.38, 3.71, 5.78, 3.71, 2.94], "largest_move_of_a_slab_atom_but_H_ang": 0.02, "bader_charge_e": 0.16, "atoms'_Hirshfeld_moments_muB": [0.1, 0.0, 0.1, 0.0, 0.6], "moment_of_the_cell_muB": 1.0, "highest_filled_and_lowest_empty_level_on_the_mesh_from_the_vacuum_eV": [-4.63, -3.84], "binding_within_the_cluster_lifted_off_and_frozen_eV": 10.56, "binding_of_that_frozen_cluster_to_the_slab_eV": 0.82, "distance_to_its_periodic_image_ang": 9.4, "atoms_from_its_middle_ang": ["Sb -1.69 -0.98 -0.53", "Sb -0.81 1.72 -0.19", "Sb -0.42 -0.24 1.88", "Sb 1.09 -1.56 -0.19", "Sb 1.84 1.07 -0.97"], "nearest_slab_atoms_ang": ["Se 1.56 2.83 -3.90", "Se 3.22 -0.06 -3.90", "Se -0.08 -0.05 -3.91", "Se -1.74 -2.91 -3.90", "Se -3.39 -0.05 -3.90"]}}, "lone_adatom": {"binding_against_the_free_atom_eV": {"r²SCAN+rVV10": 0.27, "PBEsol": 0.33, "rev-vdW-DF2": 0.33}, "in_r²SCAN+rVV10": {"each_atom's_nearest_in_the_slab_ang": ["Se 3.69"], "heights_over_the_clean_slab's_highest_atom_but_H_ang": [3.16], "largest_move_of_a_slab_atom_but_H_ang": 0.0, "bader_charge_e": 0.06, "atoms'_Hirshfeld_moments_muB": [2.7], "moment_of_the_cell_muB": 3.0, "highest_filled_and_lowest_empty_level_on_the_mesh_from_the_vacuum_eV": [-5.46, -3.86]}}, "free_atom's_unpaired_electrons": {"r²SCAN+rVV10": 3.0, "PBEsol": 3.0, "rev-vdW-DF2": 3.0, "HSE06+D3(BJ)": 3.0}, "clean_slab_in_r²SCAN+rVV10": {"band_edges_from_the_vacuum_on_a_3x3_mesh_through_Gamma_eV": [-5.58, -4.01]}, "other_runs": "Those of the lone adatom, the clean slab and the other references are in this pair's record of two atoms, and each smaller cluster's in its own.", "run_times": ["relaxations with a learned potential, and not DFT, 5 runs (53 atoms): 1 to 22 s each on one shared H100.", "search for a cluster's structures on the learned potential PET-MAD-S v1.6.0 (53 atoms): 281 s on 8 vCPUs (AMD EPYC).", "search for a cluster's structures on the learned potential PET-OMat-S v1.0.0 (53 atoms): 355 s on 8 vCPUs (Intel Xeon).", "r²SCAN+rVV10 points of a first look at a cluster, in the DFT code, 7 runs (53 atoms): 11 to 12 s each on one H100.", "r²SCAN+rVV10 points of a first look at a cluster (first steps chosen on PET-MAD-S v1.6.0, corrected to them), in the DFT code, 3 runs (53 atoms): 18 to 19 s each on one H100.", "r²SCAN+rVV10 points of a first look at a cluster (first steps chosen on PET-OMat-S v1.0.0, corrected to them), in the DFT code, 4 runs (53 atoms): 17 to 19 s each on one H100.", "r²SCAN+rVV10 points that relax a cluster (first steps chosen on PET-OMat-S v1.0.0, corrected to them), in the DFT code (53 atoms): 14 s on one H100.", "r²SCAN+rVV10 points that relax a cluster, in the DFT code, 3 runs (53 atoms): 9 to 14 s each on one H100.", "r²SCAN+rVV10 points that relax a cluster, with the search for lower states (first steps chosen on PET-OMat-S v1.0.0, corrected to them), in the DFT code (53 atoms): 35 s on one H100.", "r²SCAN+rVV10 points that relax a cluster, with the search for lower states, in the DFT code, 3 runs (53 atoms): 20 to 30 s each on one H100.", "PBEsol points that relax a cluster, with the search for lower states (first steps chosen on PET-OMat-S v1.0.0, corrected to them), in the DFT code (53 atoms): 21 s on one H100.", "rev-vdW-DF2 points that relax a cluster, with the search for lower states (first steps chosen on PET-OMat-S v1.0.0, corrected to them), in the DFT code (53 atoms): 35 s on one H100.", "r²SCAN+rVV10 single points of a cluster lifted off its slab, with the search for lower states, in the DFT code, 2 runs (5 atoms): 10 to 12 s each on one H100.", "PBEsol points that relax a cluster, with the search for lower states, in the DFT code (53 atoms): 18 s on one H100.", "rev-vdW-DF2 points that relax a cluster, with the search for lower states, in the DFT code (53 atoms): 18 s on one H100."]}